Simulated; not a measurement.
{"film": "amorphous In–Ga–Zn oxide (In:Ga:Zn = 4:2:3)", "defect": "one F in place of an O", "method": "Plane-wave PAW DFT in our DFT code, at the one k-point (¼, ¼, ¼) and at the film's own fixed lattice. r²SCAN found the structures, with the middle of a smooth cutoff at 330 eV in the searches and then at 540 eV. HSE06, DD-PBE0 and HISS are single points at those structures, at 510 eV. DD-PBE0 has 1/ε∞ = 0.267 of exact exchange, by the film's calculated ε∞, and HISS is a double range-separated hybrid. An even number of electrons was relaxed without spin, and then tested for a lower magnetic state in r²SCAN, but not in the hybrids. \"HSE06, relaxed\" is no single point, but has each structure converged again in HSE06. At each charge DFT relaxed starting structures about the site. Where a first round of those gave a form of the wanted sort, with an even number of electrons, a learned potential proposed more. The lowest form of that sort was taken, which needn't be the lowest in the cell. Where hops were searched, it then settled, step by step, into any lower minimum that it reaches with its charge kept, either over less than 0.2 eV or, if that minimum is no hop away, by a way no higher than its lowest hop. The film wasn't annealed about it. At +1 it's the ion F⁻ at the chosen O's site, or within 2.5 Å of it. At −1, r²SCAN searched for a form that traps two further electrons on metals, of which one lies within 4.2 Å of that site or of the ion. Where there is none, or the level (+1/−1) lies over the conduction edge, it's a shallow donor as far as this search shows, and any such trap is at most metastable. Its starts had the ion at or beside its site, so that form and level are for an ion that has had no time to diffuse away. Parting into a neutral vacancy and a distant ion is often lower, and is estimated apart, where both were calculated. That adds the vacancy's formation energy to that of the added ion that is its cell's lowest in r²SCAN, with no interaction or barrier. Charge 0 wasn't searched, since all three traps of one electron that we tested gave it to the band in a larger cell. A hop moves the defect by over 1.5 Å, or changes which anions are bonded to each other. It keeps its charge all the way, and in r²SCAN has a barrier back of at least 0.15 eV. Ways on which the charge leaves for a band weren't aimed at, and don't count. A move of under 2.5 Å counts only if the ion both loses a metal and gains one. Changing places with an O was hardly searched. A hop may only cross the void that it's in, and leaving that can take several times as much, so the lowest doesn't show how mobile it is. Its hops were aimed at places between the film's atoms. Most leave its own site vacant, though an O may move in. Those by way of a second vacancy, which may be far lower, weren't searched. A hop's barrier is r²SCAN's highest saddle over the start, with no zero-point energy or correction for images. Where it has several, those within 0.1 eV of that one were tested too, and some lower ones, as where its prefactor is large. Its rate adds the waiting time over any of them that lengthens the wait by a quarter or more in some method. An untested one may still be the slowest. A rate is along that one way, and counts no time in any minimum but the start. A hop's end may fall further. A single hop may be undone, so these aren't the activation energies of diffusion. Rates are from harmonic transition-state theory with quantum modes and no thermal expansion, times Skodje and Truhlar's tunnelling factor for a parabolic barrier. A prefactor is one saddle's rate divided by exp(−barrier/kT), so it includes the zero-point energy, which the barrier leaves out. Every method's rate has r²SCAN's prefactor, in which any other mode within 15 cm⁻¹ of zero counts as 15. A hop is a site's lowest of its sort in r²SCAN, even where the defect would sooner ionise. A site has no value where none of that sort was converged, and may have none where its search suggests a lower one, so those that have one needn't be typical. Nor has it one in a method in which the hop is shallow, with a filled level at its start or a counted saddle over the conduction edge or within 0.3 eV of it. Of a site's hops that end with the same sort of bonds among anions, only the lowest counts, and none does where a lower way was left unjoined. Two sites that lead to one form and hop count once. Each quantity is over the sites that have it in all the methods shown, if there are at least four, and a method that lacks over a fifth of its sites isn't shown. Any groups are by the metals about the defect's anion at the start.", "film's_making": "The film is modelled by 6 cubic, periodic and stoichiometric cells of 168 atoms, with no surface and no hydrogen of their own. A learned potential cooled each from a melt, at 10 K/ps from 1,900 to 700 K, at no pressure. 2 more of this film's cells were dropped for beginning to crystallise. r²SCAN relaxed the cells to zero pressure, though a cube keeps a shear stress of about 1 GPa, and aged them: it put a vacancy (neutral, and +2) or a proton at each O, or a hydride beside each metal atom, relaxed, undid that and relaxed again, and kept any form that was over 0.04 eV lower with no O–O or metal–metal bond. A wider search can still find lower ones. A sputtered or ALD film isn't made so, and its structure may differ.", "known_errors": {"hops": "At 14 sites of seven such defects in two compositions, r²SCAN's search was repeated with about twice the starts and paths. Two, of F and Cl in an O's place, found lower starts and hadn't ended. Of the others' 14 lowest barriers, eight stayed within 0.05 eV, and six fell, by 3 to 23%, so a lower hop is often missed. Converged again in cells four times as large, in r²SCAN at the lower cutoff, 13 barriers moved by 0.06 eV (root mean square; 4% of their mean), and one of them by about 20%. Another, which moves 26 atoms, didn't converge there. At the same structures, 94 r²SCAN barriers, none of them O₂'s, differed in VASP by 0.05 eV (root mean square; 4% of their mean), and the oxide ion's by 9%. Against the RPA at the same structures, 131 barriers of F, Cl, N₂ and the oxide ion differed by 8% in r²SCAN, 4% in HSE06, 5% in DD-PBE0 and 14% in HISS (root mean squares, over their mean of 1.3 eV). These defects' prefactors weren't tested, and nor was the harmonic approximation."}, "lab_check": {"hops": "We know of no measured barrier or rate that is surely this defect's, so these values are unchecked."}, "density_g/cm³": 6.04, "sites": "12 in 6 cells, each an O that was chosen at random, apart from its cell's others", "of_which_are_in_a_lower_form_of_their_cell,_to_which_the_defect_led,_and_needn't_be_typical": 2, "sites_at_which_a_hop_was_found,_by_charge": {"+1": 12}, "the barrier of the lowest hop found at charge +1 (F moves to another place), in eV": {"sites": 11, "mean": {"r²SCAN": 1.62, "HSE06": 1.66, "DD-PBE0": 1.68, "HISS": 1.81, "HSE06, relaxed": 1.67}, "standard_deviation": {"r²SCAN": 0.37, "HSE06": 0.37, "DD-PBE0": 0.37, "HISS": 0.41, "HSE06, relaxed": 0.37}, "least": {"r²SCAN": 0.99, "HSE06": 0.96, "DD-PBE0": 0.97, "HISS": 1.06, "HSE06, relaxed": 0.96}, "most": {"r²SCAN": 2.1, "HSE06": 2.14, "DD-PBE0": 2.15, "HISS": 2.31, "HSE06, relaxed": 2.13}}, "log10 of the rate per second of the lowest hop found at charge +1 (F moves to another place), at 100 °C": {"sites": 11, "mean": {"r²SCAN": -8.6, "HSE06": -9.2, "DD-PBE0": -9.4, "HISS": -11.2, "HSE06, relaxed": -9.3}, "standard_deviation": {"r²SCAN": 5.1, "HSE06": 5.0, "DD-PBE0": 5.1, "HISS": 5.4, "HSE06, relaxed": 5.0}}, "log10 of the rate per second of the lowest hop found at charge +1 (F moves to another place), at 250 °C": {"sites": 11, "mean": {"r²SCAN": -2.4, "HSE06": -2.8, "DD-PBE0": -2.9, "HISS": -4.2, "HSE06, relaxed": -2.9}, "standard_deviation": {"r²SCAN": 3.7, "HSE06": 3.6, "DD-PBE0": 3.6, "HISS": 3.9, "HSE06, relaxed": 3.6}}, "log10 of the rate per second of the lowest hop found at charge +1 (F moves to another place), at 400 °C": {"sites": 11, "mean": {"r²SCAN": 1.1, "HSE06": 0.8, "DD-PBE0": 0.7, "HISS": -0.3, "HSE06, relaxed": 0.7}, "standard_deviation": {"r²SCAN": 2.9, "HSE06": 2.8, "DD-PBE0": 2.8, "HISS": 3.0, "HSE06, relaxed": 2.8}}}